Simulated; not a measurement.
{"series": "Bi in place of Ta at the dislocations of Ta", "what_changes": "the dislocation", "about": "These values are gathered from the members' own records, and the series may have further members that aren't given here. A pair of members is compared in the methods that have both. The methods disagree on it if two put it in opposite orders, each by more than any stated margin, and it's otherwise too close to tell if one is within that margin. Signs are counted likewise. A percentage is null where the mean size is within the margin. Agreement between methods doesn't show that they're right.", "quantities": [{"quantity": "the binding energy at the best place found, in eV (positive for attraction)", "methods_and_checks": ["Plane-wave PAW DFT, on periodic arrays of dislocations 1 to 4 nm apart. PBEsol relaxed the structures, or RPBE those of Fe, Co and Ni, and the other methods are single points. This kind of calculation narrowly missed its check against measurements. r²SCAN gave 9 of 13 bindings within a factor of 1.5 (median error 18%), while H in Al, N in Fe, O in Ta and Ag in Al were 36 to 70% too weak. Differences between like cases had 13 of 16 signs right, but a median error of 53%, where 50% was allowed. That covers only the hosts Al, Fe, Ni, Cu, Ag, Ta and W."], "members": [{"member": "1/2⟨111⟩ 71° mixed dislocation", "note": "Its record lists doubts.", "PBEsol": 0.4}, {"member": "1/2⟨111⟩ edge dislocation", "PBEsol": 0.51, "r²SCAN": 0.37, "RPBE": 0.5}, {"member": "1/2⟨111⟩ screw dislocation", "note": "Its record lists doubts.", "PBEsol": 0.1, "r²SCAN": 0.1, "RPBE": 0.12}, {"member": "⟨100⟩ edge dislocation", "PBEsol": 0.79, "r²SCAN": 0.69, "RPBE": 0.81}]}]}